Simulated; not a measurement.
{"formula": "YVOSe2", "space_group": "C2/m", "property": "phonon spectrum", "method": {"name": "harmonic phonons by finite displacements in r²SCAN", "program": "The DFT code for the forces and phonopy 4.13 for the interpolation, with our own scripts for the force constants and sums", "known_error": "In our tests on crystals that r²SCAN makes magnetic metals, the highest optical frequency at Γ, without any longitudinal shift, was typically 4% from the measured one and at worst 19% (12 crystals), but it gave a stable ferromagnet (hcp Co) a large imaginary mode in two programs."}, "notes": ["The force constants are from frozen waves at 6 distinct wavevectors, on a superlattice that is at least 7 Å across. The softest waves were calculated again with more k-points.", "The electrons are smeared by 0.15 eV, which weakens any anomaly that comes from the Fermi surface.", "The sums over the modes are given whether or not the crystal survives to each temperature, and leave out anharmonicity, thermal expansion, the electrons' part and the spins' part.", "The k-points can move a metal's low modes far: in our tests a denser mesh raised one by half in one metal, and made a large imaginary one real in another.", "An instability that the Fermi surface causes between the calculated wavevectors could be missed, as could a weak one to a uniform strain.", "The Debye temperature is that of a Debye spectrum with the same mean frequency, and can lie far from the usual one, which rests on the sound waves.", "Wavevectors q are in the reciprocal axes of the conventional cell.", "The remaining notes are on the crystal's structure and ground state.", "r²SCAN can give a metal moments that are too large, or that the real one lacks, and can choose the wrong order."], "caution": "Some of these results are doubtful; see the notes after them.", "structure": {"cell": {"a": 11.596, "b": 3.681, "c": 8.471, "beta": 93.58}, "sites": [["Y", "4i", 0.2261, 0, 0.3177], ["V", "2a", 0, 0, 0], ["V", "2d", 0, 0.5, 0.5], ["O", "4i", 0.3347, 0, 0.5562], ["Se", "4i", 0.058, 0, 0.7059], ["Se", "4i", 0.3535, 0, 0.9452]], "relaxed_in": "r²SCAN", "starting_structure": "a guess, made by putting other elements into another crystal's structure, and relaxing or resizing it with learned potentials"}, "values": {"has_imaginary_modes": false, "highest_frequency_cm-1": 506, "optical_frequencies_at_gamma_cm-1": [75, 99, 107, 114, 116, 120, 125, 131, 133, 134, 145, 166, 191, 200, 202, 220, 224, 239, 257, 272, 281, 343, 375, 394, 413, 461, 495], "frequencies_at_zone_boundary_cm-1": {"q = (0, 0, 1/2)": [27, 49, 53, 59, 75, 103, 111, 118, 121, 128, 140, 142, 143, 156, 160, 163, 204, 207, 228, 229, 229, 259, 272, 283, 345, 375, 394, 413, 480, 494], "q = (1, 0, 0)": [50, 57, 80, 83, 91, 100, 115, 121, 123, 123, 137, 141, 149, 151, 154, 179, 182, 200, 215, 222, 238, 264, 275, 296, 352, 372, 392, 423, 477, 505], "q = (1, 0, 1/2)": [57, 62, 74, 82, 95, 97, 97, 125, 131, 133, 143, 149, 154, 155, 157, 166, 173, 188, 226, 227, 229, 268, 274, 293, 355, 370, 391, 423, 483, 502], "q = (1/2, 1/2, 0)": [68, 84, 98, 108, 109, 120, 121, 134, 135, 143, 147, 154, 161, 173, 181, 182, 195, 209, 211, 218, 230, 251, 256, 279, 340, 344, 406, 423, 476, 483], "q = (1/2, 1/2, 1/2)": [70, 85, 97, 106, 112, 115, 120, 126, 137, 138, 150, 156, 160, 175, 181, 185, 196, 208, 219, 220, 230, 247, 253, 283, 339, 344, 407, 424, 476, 484]}, "dispersion_cm-1": {"(ζ, 0, 0)": {"ζ = 0": [0, 0, 0, 75, 99, 107, 114, 116, 120, 125, 131, 133, 134, 145, 166, 191, 200, 202, 220, 224, 239, 257, 272, 281, 343, 375, 394, 413, 461, 495], "ζ = 1/2*": [24, 36, 76, 87, 94, 98, 106, 113, 125, 125, 132, 134, 146, 149, 161, 186, 193, 205, 211, 223, 239, 261, 274, 288, 359, 362, 394, 419, 464, 503], "ζ = 1": [50, 57, 80, 83, 91, 100, 115, 121, 123, 123, 137, 141, 149, 151, 154, 179, 182, 200, 215, 222, 238, 264, 275, 296, 352, 372, 392, 423, 477, 505]}, "(0, ζ, 0)": {"ζ = 0": [0, 0, 0, 75, 99, 107, 114, 116, 120, 125, 131, 133, 134, 145, 166, 191, 200, 202, 220, 224, 239, 257, 272, 281, 343, 375, 394, 413, 461, 495], "ζ = 1/2*": [71, 78, 98, 111, 112, 113, 123, 134, 140, 140, 143, 155, 165, 174, 179, 181, 194, 208, 214, 217, 231, 250, 256, 277, 336, 348, 404, 426, 474, 484], "ζ = 1": [50, 57, 80, 83, 91, 100, 115, 121, 123, 123, 137, 141, 149, 151, 154, 179, 182, 200, 215, 222, 238, 264, 275, 296, 352, 372, 392, 423, 477, 505]}, "(0, 0, ζ)": {"ζ = 0": [0, 0, 0, 75, 99, 107, 114, 116, 120, 125, 131, 133, 134, 145, 166, 191, 200, 202, 220, 224, 239, 257, 272, 281, 343, 375, 394, 413, 461, 495], "ζ = 1/4*": [18, 25, 46, 69, 79, 106, 110, 123, 124, 127, 133, 136, 137, 153, 165, 173, 200, 210, 223, 225, 235, 258, 272, 282, 344, 375, 394, 413, 470, 495], "ζ = 1/2": [27, 49, 53, 59, 75, 103, 111, 118, 121, 128, 140, 142, 143, 156, 160, 163, 204, 207, 228, 229, 229, 259, 272, 283, 345, 375, 394, 413, 480, 494]}}, "density_of_states": {"bin_width_cm-1": 40, "percent_of_modes": [1, 6, 16, 20, 15, 11, 10, 1, 5, 3, 5, 4, 3]}, "mean_frequency_cm-1": 211, "mean_frequency_by_element_cm-1": {"Y": 147, "V": 215, "O": 398, "Se": 149}, "debye_temperature_of_the_mean_frequency_K": 405, "widest_gap_cm-1": 35, "branch_groups": [{"branches": 24, "range_cm-1": [0, 296], "kinetic_energy_percent": {"Se": 50, "Y": 24, "V": 24}}, {"branches": 2, "range_cm-1": [331, 375], "kinetic_energy_percent": {"O": 90}}, {"branches": 4, "range_cm-1": [391, 506], "kinetic_energy_percent": {"O": 94}}], "zero_point_energy_meV_per_atom": 39.3, "vibrational_free_energy_meV_per_atom": {"50 K": 39, "100 K": 36, "200 K": 20, "298 K": -6, "600 K": -128, "1000 K": -347}, "vibrational_entropy_J_per_K_mol_atoms": {"50 K": 2.6, "100 K": 9.3, "200 K": 21.1, "298 K": 29.7, "600 K": 46.1, "1000 K": 58.7}, "isochoric_heat_capacity_J_per_K_mol_atoms": {"50 K": 5.8, "100 K": 13.5, "200 K": 20.2, "298 K": 22.5, "600 K": 24.3, "1000 K": 24.7}, "isochoric_specific_heat_at_298_K_J_per_g_K": 0.358, "mean_on_site_force_constant_N_per_m": {"Y": 138, "V": 156, "O": 156, "Se": 116}, "rms_displacement_along_one_axis_at_298_K_Å": null, "rms_displacement_along_one_axis_at_0_K_Å": null, "rms_displacement_by_axis_at_298_K_Å": null}, "ground_state": {"method": "r²SCAN", "program": "dft", "energy_above_hull_meV_per_atom": 62, "magnetic_order": "ferromagnetic", "kind_of_order_is_decided_in_this_method": false}, "notes_on_the_results": {"notes": ["No mode is imaginary at the wavevectors that were calculated. Between them the interpolation dips to 3i cm⁻¹ in a few modes, which is probably its own error.", "The zone's boundary is listed only where a wave doubles the cell. The softest mode there has 52% of its kinetic energy on Y, 31% on Se and 10% on V. Y moves furthest.", "The displacements are unsettled and may be far off, and the sums at 50 to 200 K are less sure than the rest, since they rest on the longest waves, which the interpolation makes too soft.", "It's calculated as a metal, without LO–TO splitting, so if the real crystal has a gap, the top of each band of modes may be too low.", "The forces are those of its calculated ferromagnetic order at 0 K.", "The dispersion's lines are in the reciprocal axes of the conventional cell, and run from Γ up to the wave that doubles the primitive cell. A point with * is interpolated, which is least sure for the lowest branches, and can make a real mode imaginary. On a superlattice under 10 Å across, a low mode with * can be off by half or more, as one was in our test of HfVGe. Here the interpolation may well make the lowest modes too soft.", "The remaining notes are on the crystal's structure and ground state.", "The magnetic order is undecided, since the lowest states are too close to rank with confidence.", "The ground state's bands, in r²SCAN, touch or overlap only slightly, and that functional can close a real gap."]}, "run_times": {"this_property": ["r²SCAN single point, 101 runs (spin-polarised): from 36 s (10 atoms, 336 k-points) to 8.8 min (20 atoms, 384 k-points) on 16 vCPUs (AMD EPYC), summing to 5.3 h.", "phonopy, phonon spectrum and thermal properties from given force constants (10 atoms): 2 s on 4 vCPUs (AMD EPYC).", "phonopy, phonon density of states from given force constants (10 atoms): 1 s on 4 vCPUs (AMD EPYC).", "phonopy, phonon dispersion from given force constants (10 atoms): 1 s on 4 vCPUs (AMD EPYC).", "Together these used 85 vCPU-hours."]}}